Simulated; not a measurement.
{"formula": "Ti5P3O", "space_group": "P6_3/mcm", "property": "Bader charges", "method": {"name": "r²SCAN, with Bader's analysis of the density", "program": "our DFT code", "known_error": "In our tests on over 100 crystals, our DFT code's and VASP's mean charges of an element differed by 0.01 e in the median, and by about 0.3 e at most, in perchlorates, where our DFT code's match a calculation with all the electrons."}, "notes": ["Sites are numbered by element in the order of the structure's list, and are given only where an element's atoms differ by 0.05 e or more.", "A Bader charge is not an oxidation state: in a salt it's usually smaller, and in an alloy it also counts how the atoms share the space.", "Our own script averages the atoms' charges, and gives any maximum of the density on a bond between two like atoms of a non-metal or metalloid to those atoms.", "Electrons between the atoms, as in an electride, count as an atom's unless the density has a maximum there."], "structure": {"cell": {"a": 7.169, "c": 5.2}, "sites": [["Ti", "4d", "1/3", "2/3", 0], ["Ti", "6g", 0.2417, 0, 0.25], ["P", "6g", 0.6004, 0, 0.25], ["O", "2b", 0, 0, 0]], "relaxed_in": "r²SCAN", "starting_structure": "a guess, made by putting other elements into another crystal's structure, and relaxing or resizing it with learned potentials"}, "values": {"mean_charges_e": {"Ti": 1.35, "P": -1.79, "O": -1.4}, "charges_of_unlike_sites_e": {"Ti1": 1.19, "Ti2": 1.46}, "mean_basin_volumes_Å3": {"Ti": 9.5, "P": 19.4, "O": 9.8}}, "ground_state": {"method": "r²SCAN", "program": "our DFT code", "energy_above_hull_meV_per_atom": 6, "magnetic_order": "none"}, "run_times": {"this_property": ["Our DFT code, r²SCAN single point with Bader charges (18 atoms, 490 k-points): 37 s on 4 vCPUs (AMD EPYC)."]}}